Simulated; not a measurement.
{"formula": "Au3In2Bi", "space_group": "Cmcm", "property": "plasma frequency and Fermi velocity", "method": {"name": "r²SCAN", "program": "The DFT code and BoltzTraP2 26.3.1", "known_error": "In our tests on 28 metals, its plasma frequencies missed the measured ones by 13% in the median and were mostly too high, most of all in the magnets Fe and FeSn, at 1.7 and 2.6 times the measured."}, "notes": ["BoltzTraP2 interpolated the bands from 16900 irreducible k-points. The sums over the Fermi surface are at 300 K, without spin–orbit coupling. The plasma frequency is Drude's, unscreened. All electrons are taken to have one mean free path λ, which isn't calculated. Correlations that make electrons heavier are left out."], "structure": {"cell": {"a": 13.283, "b": 7.593, "c": 5.596}, "sites": [["Au", "4a", 0, 0, 0], ["Au", "8e", 0.3207, 0, 0], ["In", "8g", 0.1629, 0.1704, 0.25], ["Bi", "4c", 0, 0.6626, 0.25]], "relaxed_in": "r²SCAN", "starting_structure": "a guess, made by putting other elements into another crystal's structure, and relaxing or resizing it with learned potentials"}, "values": {"plasma_frequency_eV": 5.4, "rms_fermi_velocity_1e5_m_per_s": 8.88, "resistivity_times_mean_free_path_1e-16_ohm_m2": 15.9, "lowest_plasma_frequency_eV": 4.99, "highest_plasma_frequency_eV": 5.66, "resistivity_times_mean_free_path_along_best_axis_1e-16_ohm_m2": 13.9, "resistivity_times_mean_free_path_along_worst_axis_1e-16_ohm_m2": 18.6}, "ground_state": {"method": "r²SCAN", "program": "dft", "energy_above_hull_meV_per_atom": 4, "magnetic_order": "none"}, "notes_on_the_results": {"notes": ["The plasma frequency is 5.66 eV along c, 5.52 along a and 4.99 along b, with a root mean square of 5.40. On their own k-mesh, these sums have 0.33 states per eV and atom at the Fermi level.", "The resistivity times λ is 13.9 × 10⁻¹⁶ Ω m² along c, 15.8 along a and 18.6 along b, with a harmonic mean of 15.9."]}, "run_times": {"this_property": ["r²SCAN single point with band energies, 36 runs (12 atoms, 160 k-points): from 12 s (bands at 52 k-points) to 58 s (bands at 994 k-points) on 16 vCPUs (AMD EPYC), summing to 26 min.", "BoltzTraP2, band interpolation and Boltzmann transport, 5 runs (12 atoms): from 6 s (6 bands, 52 irreducible k-points) to 35 s (7 bands, 2,288 irreducible k-points) on 4 vCPUs (AMD EPYC), summing to 76 s.", "BoltzTraP2, band interpolation and Boltzmann transport, 2 runs (12 atoms, 7 bands): 3.0 min (6,216 irreducible k-points) and 24 min (16,900 irreducible k-points) on 32 vCPUs (AMD EPYC).", "Together these used 21 vCPU-hours."]}}